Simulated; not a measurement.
{"formula": "GdYS3", "space_group": "Pnma", "property": "orbital make-up of the electronic states", "method": {"name": "r²SCAN, with Löwdin's projections of the states", "program": "our DFT code", "known_error": "In our tests on 61 crystals, our DFT code and VASP agreed within 0.05 eV on a centre and 1 point on a share nine times in ten, but another choice of orbitals often changes a share by 10 to 60% of itself, and typically moves a centre by 0.1 eV, or by 0.3 for an early metal's d and 0.7 for a metal's p."}, "notes": ["Our DFT code projects the states on free atoms' orbitals, made orthogonal by Löwdin's method, and our own script averages over energy, so counts and shares are approximate.", "A shell's centre is the mean energy of the middle 80% of its filled states, over all its element's atoms, and its marks are the means around their 10% and 90% points. Its count includes its share of the bonds, so a formally empty shell has one too.", "r²SCAN puts Gd's filled 4f states about 3 eV too high, and its empty ones too low.", "The shares of the highest filled and the lowest empty state are means over any states that are degenerate with them. Those within 0.3 eV can differ, since a flatter band nearby can outweigh that state.", "The rest of the states lies in shells that aren't named, such as most elements' outer s, or in no orbital, as between the atoms. Most metals' empty p shells aren't projected on, so their neighbours' counts and shares take in part of that weight.", "The d shells of Gd and Y are wide enough to take in part of the neighbours' states, so their weight in the filled states can be too high.", "These states are calculated without spin–orbit coupling, which would split Gd 4f.", "The remaining notes are on the crystal's structure and ground state.", "The gap in r²SCAN is typically 20 to 30% too narrow, by our tests.", "r²SCAN can choose the wrong magnetic order, or give one to a crystal that really has none."], "caution": "The crystal's structure or ground state is in some doubt; see the notes after the results.", "structure": {"cell": {"a": 7.345, "b": 3.92, "c": 15.244}, "sites": [["Gd", "4c", 0.1419, 0.25, 0.2038], ["Y", "4c", 0.2671, 0.25, 0.9572], ["S", "4c", 0.0113, 0.25, 0.3932], ["S", "4c", 0.1505, 0.25, 0.7822], ["S", "4c", 0.3756, 0.25, 0.5663]], "relaxed_in": "r²SCAN", "starting_structure": "a guess, made by putting other elements into another crystal's structure, and relaxing or resizing it with learned potentials"}, "values": {"filled_shells": {"Gd 5d": {"electrons_per_atom": 1.8, "centre_eV": null, "lower_mark_eV": null, "upper_mark_eV": -1.2}, "Gd 4f": {"electrons_per_atom": 7.1, "centre_eV": -4.7, "lower_mark_eV": -4.7, "upper_mark_eV": -4.6}, "Y 4d": {"electrons_per_atom": 1.8, "centre_eV": null, "lower_mark_eV": null, "upper_mark_eV": -1.0}, "S 3p": {"electrons_per_atom": 4.7, "centre_eV": -2.22, "lower_mark_eV": -3.9, "upper_mark_eV": -0.7}}, "shares_within_0.3_eV_of_the_valence_band_top_percent": {"S 3p": 90, "Y 4d": 4, "Gd 5d": 3, "Gd 4f": 1, "the rest": 2}, "shares_within_0.3_eV_of_the_conduction_band_bottom_percent": {"Gd 5d": 50, "Y 4d": 27, "S 3p": 8, "Gd 4f": 6, "the rest": 9}, "shares_of_the_highest_filled_state_percent": {"S 3p": 91, "Y 4d": 4, "Gd 5d": 3, "Gd 4f": 1, "the rest": 2}, "shares_of_the_lowest_empty_state_percent": {"Gd 5d": 52, "Y 4d": 29, "S 3p": 5, "Gd 4f": 4, "the rest": 9}}, "ground_state": {"method": "r²SCAN", "program": "our DFT code", "energy_above_hull_meV_per_atom": 5, "magnetic_order": "antiferromagnetic"}, "notes_on_the_results": {"notes": ["Part of Gd 5d lies far down, among the s bands, which pull its lower mark down to −11.9 eV, and can pull its centre too, which comes out at −3.72 eV, so neither is given as a value.", "Part of Y 4d lies far down, among the s bands, which pull its lower mark down to −11.7 eV, and can pull its centre too, which comes out at −3.41 eV, so neither is given as a value.", "Energies are from the valence-band top, and states are counted down to −12 eV, or −17 for Gd 5d, Y 4d and S 3p. A shell may have gaps between its marks, so its centre is a mean and needn't be a level. Weight in a distant band can pull a mark far out, and the centre too.", "The remaining notes are on the crystal's structure and ground state.", "Only estimates put some other structures of this formula higher, so one may still be lower. They rest partly on a stored DFT result in our DFT code's r²SCAN+rVV10, shifted by a fit to the scale of our DFT code's r²SCAN, and partly on a structure that a learned potential relaxed, and DFT didn't."]}, "run_times": {"this_property": ["Our DFT code, r²SCAN single point with density of states (20 atoms, 84 k-points, 448-point k-mesh for the density of states, spin-polarised): 5.8 min on 16 vCPUs (Intel Xeon)."]}}